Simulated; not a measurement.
{"formula": "Zr12CuAl3", "space_group": "P4/mmm", "property": "plasma frequency and Fermi velocity", "method": {"name": "r²SCAN", "program": "The DFT code and BoltzTraP2 26.3.1", "known_error": "In our tests on 28 metals, its plasma frequencies missed the measured ones by 13% in the median and were mostly too high, most of all in the magnets Fe and FeSn, at 1.7 and 2.6 times the measured."}, "notes": ["BoltzTraP2 interpolated the bands from 432 irreducible k-points. The sums over the Fermi surface are at 300 K, without spin–orbit coupling. The plasma frequency is Drude's, unscreened. All electrons are taken to have one mean free path λ, which isn't calculated. Correlations that make electrons heavier are left out."], "structure": {"cell": {"a": 4.361, "c": 17.417}, "sites": [["Zr", "1a", 0, 0, 0], ["Zr", "1b", 0, 0, 0.5], ["Zr", "2g", 0, 0, 0.2476], ["Zr", "4i", 0, 0.5, 0.1226], ["Zr", "4i", 0, 0.5, 0.3743], ["Cu", "1c", 0.5, 0.5, 0], ["Al", "1d", 0.5, 0.5, 0.5], ["Al", "2h", 0.5, 0.5, 0.2468]], "relaxed_in": "r²SCAN", "starting_structure": "a guess, made by putting other elements into a known structure and scaling its cell"}, "values": {"plasma_frequency_eV": 2.98, "rms_fermi_velocity_1e5_m_per_s": 2.69, "resistivity_times_mean_free_path_1e-16_ohm_m2": 16.5, "lowest_plasma_frequency_eV": 2.95, "highest_plasma_frequency_eV": 3.02, "resistivity_times_mean_free_path_along_best_axis_1e-16_ohm_m2": 16.4, "resistivity_times_mean_free_path_along_worst_axis_1e-16_ohm_m2": 16.6}, "ground_state": {"method": "r²SCAN", "program": "dft", "energy_above_hull_meV_per_atom": 39, "magnetic_order": "none"}, "notes_on_the_results": {"notes": ["The plasma frequency is 2.95 eV in the ab plane and 3.02 along c, with a root mean square of 2.98. On their own k-mesh, these sums have 0.97 states per eV and atom at the Fermi level.", "The resistivity times λ is 16.4 × 10⁻¹⁶ Ω m² in the ab plane and 16.6 along c, with a harmonic mean of 16.5."]}, "run_times": {"this_property": ["r²SCAN single point with band energies, 7 runs (16 atoms, 243 k-points): from 14 s (bands at 40 k-points) to 56 s (bands at 320 k-points) on 16 vCPUs (Intel Xeon), summing to 3.6 min.", "BoltzTraP2, band interpolation and Boltzmann transport, 4 runs (16 atoms, 12 bands): from 3 s (40 irreducible k-points) to 3 s (432 irreducible k-points) on 4 vCPUs (AMD EPYC), summing to 12 s.", "Together these used 59 vCPU-minutes."]}}